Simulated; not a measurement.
{"material": "R3m MoS₂(0001) on C2/m AlNbO₄(001)", "family": "junctions of semiconductors and insulators", "design": {"substrate": "AlNbO4", "film": "MoS2 R3m", "fit": 1}, "method": "One abrupt interface between two stoichiometric slabs in vacuum, at 0 K, with the film strained to the substrate. Indices are on the axes of each space group's standard setting. Each crystal was relaxed beforehand in r²SCAN+rVV10 in VASP. The learned potential PET-MAD ranked its faces and endings, and with D3 chose the arrangement, and but for magnetic metals and some other magnets set the film's thinning and inner displacements and each slab's far face, which DFT holds as they are. r²SCAN+rVV10 in our DFT code (PAW, 480 eV, dipole correction) relaxed up to 6 Å on each side of the interface, and the same atoms of each slab alone, for up to three pairs of endings. The values are those of the pair with the highest work of separation less the cost of its two cuts, which is the potential's less what the bare slabs gain in DFT. Band edges are those of the unstrained bulk crystals in HSE06, plus any spin–orbit shift from r²SCAN in VASP, lined up by the atoms' potentials in each slab's middle, and followed to the interface along any field there.", "check_against_measurements": {"summary": "The valence offsets were compared with published measurements on 103 pairs, whatever face was measured, and the conduction offsets on 40, many of them derived from measured gaps. They were 0.91 and 0.93 eV off (root mean square). Half of the valence offsets were within 0.38 eV, but 19 missed by over 1 eV, and the worst by 3.9 eV. Sorted afterwards, those with a face that is said to be made neutral by a partly filled plane, or with a warning of a field, did no better than predicting no change, and those with a gap of over 6 eV were about 1.2 eV off. The work and the dipole are unchecked. About a fifth of the library was added after this comparison: most of its magnets, ordered alloys and semimetals, every crystal of over 24 atoms, and those with Pr, Nd or a noble gas.", "properties": {"valence offset": {"bar": "missed, with a mean error in a change of 0.92 eV, against a bar of 0.35 and 1.76 for predicting no change", "least_change_taken_as_resolved": "0.95 eV"}, "conduction offset": {"bar": "missed, with a mean error in a change of 0.70 eV, against a bar of 0.35 and 1.42 for predicting no change", "least_change_taken_as_resolved": "0.95 eV"}}}, "known_limit": "Our DFT code often warns that a k-mesh, which is shifted off Γ, lacks the crystal's symmetry. For 107 bulk crystals with that warning, the HSE06 gaps were within 0.1 eV of VASP's. Its effect on the slabs is untested.", "warnings": ["Nothing tests how far the two crystals would react in time, or whether this interface could be grown. Other faces, endings or oxygen contents can give very different values."], "substrate": {"formula": "AlNbO4", "space_group": "C2/m", "lattice_lengths_A": [12.107, 3.755, 6.469], "face": "(001)", "cells_in_the_ending": 1, "outer_planes_before_relaxing": "AlO₂, NbO at 0.5 Å, O at 2.1 Å, O at 2.4 Å", "on_the_relaxed_bare_face": "each element's outermost atom lies at a depth of 0.0 Å for O, 0.4 Å for Al and 0.6 Å for Nb", "hse06_gap_eV": 5.12, "r2scan_rvv10_gap_without_spin_orbit_coupling_eV": 4.04, "spin_orbit_coupling_included": true, "bare_ionisation_energy_eV": 8.36, "bare_electron_affinity_eV": 3.25}, "film": {"formula": "MoS2", "space_group": "R3m", "lattice_lengths_A": [3.178, 3.178, 18.608], "face": "(0001)", "cells_in_the_ending": 1, "outer_planes_before_relaxing": "S, Mo at 1.6 Å", "on_the_relaxed_bare_face": "each element's outermost atom lies at a depth of 0.0 Å for S and 1.6 Å for Mo", "note": "The lattice lengths are the unstrained crystal's, and the bare levels the strained film's.", "hse06_gap_eV": 1.41, "r2scan_rvv10_gap_without_spin_orbit_coupling_eV": 1.02, "spin_orbit_coupling_included": true, "bare_ionisation_energy_eV": 5.67, "bare_electron_affinity_eV": 4.26}, "fit": "8 cells of MoS₂(0001) on 3 of AlNbO₄(001), with [1-210] along [1-10], in 68.2 Å² and 204 atoms; the film is strained by +0.0% and −2.5% in the plane and +1.0% along its normal", "values": {"valence_offset_eV": 2.57, "conduction_offset_eV": -1.14, "work_of_separation_J_per_m2": 0.4, "shortest_distance_across_A": 3.09, "interface_dipole_eV": -0.12, "alignment": "straddling (type I), with the lower conduction edge in MoS₂ and the higher valence edge in MoS₂"}, "standard_errors": {}, "definitions": {"valence_offset_eV": "The film's valence edge less the substrate's.", "conduction_offset_eV": "The film's conduction edge less the substrate's.", "work_of_separation_J_per_m2": "The energy to part the interface into two relaxed slabs, with the film still strained.", "shortest_distance_across_A": "The shortest distance between an atom of the substrate and one of the film.", "interface_dipole_eV": "How far joining raises the film's levels against the substrate's, from where a common vacuum level puts them."}, "search": ["the learned potential PET-MAD, with D3's dispersion, relaxed 32 placings, and has a work of separation of 0.41 J/m² for this one", "AlNbO₄ ends, before relaxing and in one cell of its face, in AlO₂, NbO at 0.5 Å, O at 2.1 Å, O at 2.4 Å", "MoS₂ ends, before relaxing and in one cell of its face, in S, Mo at 1.6 Å"], "other_endings": [], "bonding": "shortest distance across 3.09 Å (S–Al, the film's atom first); contacts within 1.17 times their covalent radii and 0.7 Å of both atoms' shortest: none", "structure": {"cell_A": [[1.877, 6.054, 0.0], [-9.387, 6.054, 0.0], [0.0, 0.0, 56.0]], "symbols": "O O Al O Nb O O Nb O Al O O O O Al O Nb O O Nb O Al O O O O Al O Nb O O Nb O Al O O O O Al O Nb O O Nb O Al O O O O Al O Nb O O Nb O Al O O O O Al O Nb O O Nb O Al O O O O Al O Nb O O Nb O Al O O O O Al O Nb O O Nb O Al O O O O Al O Nb O O Nb O Al O O S Mo S S Mo S S Mo S S Mo S S Mo S S Mo S S Mo S S Mo S S Mo S S Mo S S Mo S S Mo S S Mo S S Mo S S Mo S S Mo S S Mo S S Mo S S Mo S S Mo S S Mo S S Mo S S Mo S S Mo S S Mo S S Mo S S Mo S S Mo S S Mo S S Mo S S Mo S S Mo S", "substrate_atoms": 108, "positions_from_the_learned_potential_A": [[-3.76, 8.1, 7.31], [-5.63, 10.33, 7.44], [-5.63, 3.84, 7.69], [-5.63, 5.83, 7.57], [-3.76, 6.36, 7.96], [-5.63, 3.74, 9.48], [-3.76, 6.49, 9.75], [-5.64, 3.88, 11.26], [-5.63, 10.46, 11.46], [-3.75, 6.34, 11.6], [-5.63, 6.0, 11.82], [-3.76, 8.17, 11.85], [-5.63, 4.05, 13.55], [-3.75, 6.23, 13.58], [-5.63, 5.88, 13.79], [-5.63, 7.81, 13.96], [-3.75, 8.34, 14.16], [-5.63, 5.72, 15.61], [-3.75, 8.48, 15.95], [-5.63, 5.86, 17.4], [-3.75, 6.39, 17.61], [-3.75, 8.32, 17.78], [-5.63, 7.97, 17.99], [-5.63, 4.1, 18.02], [-5.63, 6.04, 19.71], [-3.76, 8.2, 19.75], [-5.63, 7.86, 19.97], [-5.63, 9.8, 20.1], [-5.63, 4.26, 20.3], [-5.63, 7.72, 21.83], [-5.63, 4.41, 22.08], [-5.63, 7.85, 23.62], [-3.75, 8.39, 24.0], [-5.63, 4.3, 23.87], [-5.63, 9.94, 24.1], [-5.61, 6.1, 24.24], [-7.51, 8.1, 7.31], [0.0, 4.27, 7.44], [-7.51, 9.89, 7.69], [-7.51, 11.88, 7.57], [-7.51, 6.36, 7.96], [-7.51, 9.79, 9.48], [-7.51, 6.49, 9.75], [-7.51, 9.94, 11.26], [-0.0, 4.41, 11.46], [-7.51, 6.34, 11.6], [-7.51, 12.05, 11.82], [-7.51, 8.17, 11.85], [-7.51, 10.1, 13.55], [-7.51, 6.23, 13.58], [-7.51, 11.93, 13.79], [-0.0, 1.76, 13.96], [-7.51, 8.34, 14.16], [-7.51, 11.77, 15.61], [-7.51, 8.48, 15.95], [-7.51, 11.92, 17.4], [-7.51, 6.39, 17.61], [-7.51, 8.32, 17.78], [-0.0, 1.92, 17.99], [-7.51, 10.15, 18.02], [-7.51, 12.09, 19.72], [-7.51, 8.2, 19.74], [0.0, 1.8, 19.96], [0.0, 3.74, 20.1], [-7.51, 10.32, 20.3], [0.0, 1.67, 21.82], [-7.52, 10.44, 22.09], [0.0, 1.79, 23.6], [-7.51, 8.37, 24.01], [-7.51, 10.34, 23.89], [-0.0, 3.88, 24.1], [-0.01, 0.04, 24.22], [-1.88, 2.04, 7.31], [-3.75, 4.27, 7.44], [-1.88, 3.84, 7.69], [-1.88, 5.83, 7.57], [-0.0, 6.36, 7.96], [-1.88, 3.74, 9.48], [-0.0, 6.49, 9.75], [-1.88, 3.88, 11.26], [-3.76, 4.41, 11.46], [-0.0, 6.34, 11.6], [-1.88, 6.0, 11.82], [-1.88, 2.11, 11.85], [-1.88, 4.05, 13.55], [-0.0, 6.23, 13.58], [-1.88, 5.88, 13.79], [-1.88, 7.81, 13.96], [-1.88, 2.28, 14.16], [-1.88, 5.72, 15.61], [-1.88, 2.42, 15.95], [-1.88, 5.86, 17.4], [-0.0, 6.39, 17.61], [-1.88, 2.27, 17.78], [-1.88, 7.97, 17.99], [-1.88, 4.1, 18.02], [-1.88, 6.04, 19.71], [-1.88, 2.15, 19.74], [-1.88, 7.86, 19.97], [-3.75, 3.74, 20.1], [-1.88, 4.26, 20.3], [-1.88, 7.72, 21.82], [-1.87, 4.4, 22.08], [-1.88, 7.85, 23.61], [-1.88, 2.31, 23.99], [-1.87, 4.29, 23.87], [-3.74, 3.89, 24.1], [-1.88, 6.1, 24.23], [-0.47, 6.49, 48.69], [1.26, 5.99, 47.12], [-0.47, 6.49, 45.56], [-1.77, 5.24, 42.52], [-0.05, 4.74, 40.96], [-1.77, 5.24, 39.39], [-0.05, 4.73, 36.26], [-0.44, 6.5, 34.69], [-0.05, 4.73, 33.13], [-0.41, 6.49, 30.12], [1.32, 6.0, 28.54], [-0.41, 6.5, 26.98], [-7.74, 10.28, 48.69], [-6.01, 9.77, 47.12], [-7.74, 10.27, 45.56], [0.34, 2.97, 42.52], [-7.32, 8.52, 40.96], [0.34, 2.97, 39.39], [-7.33, 8.52, 36.26], [-7.71, 10.29, 34.69], [-7.33, 8.52, 33.13], [-7.68, 10.28, 30.1], [-5.96, 9.77, 28.54], [-7.68, 10.28, 26.97], [-5.63, 8.01, 48.69], [-3.9, 7.5, 47.12], [-5.63, 8.0, 45.56], [-6.94, 6.75, 42.52], [-5.21, 6.25, 40.96], [-6.94, 6.75, 39.39], [-5.22, 6.25, 36.26], [-5.6, 8.02, 34.69], [-5.22, 6.25, 33.13], [-5.58, 8.01, 30.1], [-3.85, 7.49, 28.55], [-5.57, 8.0, 26.97], [-3.52, 5.74, 48.69], [-1.79, 5.23, 47.12], [-3.52, 5.73, 45.56], [-4.83, 4.48, 42.52], [-3.1, 3.98, 40.96], [-4.82, 4.48, 39.39], [-3.1, 3.98, 36.26], [-3.49, 5.75, 34.69], [-3.1, 3.98, 33.13], [-3.47, 5.74, 30.12], [-1.74, 5.24, 28.55], [-3.47, 5.73, 26.98], [-1.41, 3.46, 48.69], [0.32, 2.96, 47.12], [-1.41, 3.46, 45.56], [-2.71, 2.21, 42.52], [-0.98, 1.71, 40.96], [-2.71, 2.21, 39.39], [-0.99, 1.71, 36.26], [-1.38, 3.48, 34.69], [-0.99, 1.71, 33.13], [-1.35, 3.47, 30.11], [0.38, 2.97, 28.54], [-1.37, 3.48, 26.99], [-8.68, 7.25, 48.69], [-6.95, 6.75, 47.12], [-8.68, 7.25, 45.56], [1.28, 5.99, 42.52], [-8.26, 5.49, 40.96], [1.28, 6.0, 39.39], [-8.27, 5.49, 36.26], [-8.65, 7.26, 34.69], [-8.27, 5.49, 33.13], [-8.62, 7.26, 30.1], [-6.9, 6.75, 28.53], [-8.63, 7.27, 26.98], [-6.57, 4.98, 48.69], [-4.84, 4.48, 47.12], [-6.57, 4.98, 45.56], [-6.0, 9.78, 42.52], [-4.27, 9.28, 40.96], [-6.0, 9.78, 39.39], [-4.28, 9.27, 36.26], [-6.54, 4.99, 34.69], [-4.28, 9.27, 33.13], [-6.52, 4.98, 30.11], [-4.79, 4.48, 28.55], [-6.51, 4.97, 26.98], [-2.58, 8.76, 48.69], [-2.73, 2.21, 47.12], [-2.58, 8.76, 45.56], [-3.89, 7.51, 42.52], [-2.16, 7.01, 40.96], [-3.89, 7.51, 39.39], [-2.17, 7.0, 36.26], [-2.55, 8.77, 34.69], [-2.16, 7.0, 33.13], [-2.53, 8.76, 30.11], [-2.67, 2.2, 28.56], [-2.52, 8.74, 26.99]], "relaxed_positions_A": [[-3.76, 8.1, 7.31], [-5.63, 10.33, 7.44], [-5.63, 3.84, 7.69], [-5.63, 5.83, 7.57], [-3.76, 6.36, 7.96], [-5.63, 3.74, 9.48], [-3.76, 6.49, 9.75], [-5.64, 3.88, 11.26], [-5.63, 10.46, 11.46], [-3.75, 6.34, 11.6], [-5.63, 6.0, 11.82], [-3.76, 8.17, 11.85], [-5.63, 4.05, 13.55], [-3.75, 6.23, 13.58], [-5.63, 5.88, 13.79], [-5.63, 7.81, 13.96], [-3.75, 8.34, 14.16], [-5.63, 5.72, 15.61], [-3.75, 8.48, 15.95], [-5.63, 5.86, 17.4], [-3.75, 6.39, 17.61], [-3.75, 8.32, 17.78], [-5.63, 7.97, 17.99], [-5.63, 4.1, 18.02], [-5.63, 6.04, 19.7], [-3.75, 8.2, 19.75], [-5.63, 7.86, 19.98], [-5.63, 9.79, 20.1], [-5.63, 4.26, 20.3], [-5.63, 7.72, 21.82], [-5.63, 4.4, 22.08], [-5.63, 7.85, 23.62], [-3.75, 8.39, 23.99], [-5.63, 4.3, 23.87], [-5.64, 9.94, 24.1], [-5.62, 6.1, 24.23], [-7.51, 8.1, 7.31], [0.0, 4.27, 7.44], [-7.51, 9.89, 7.69], [-7.51, 11.88, 7.57], [-7.51, 6.36, 7.96], [-7.51, 9.79, 9.48], [-7.51, 6.49, 9.75], [-7.51, 9.94, 11.26], [-0.0, 4.41, 11.46], [-7.51, 6.34, 11.6], [-7.51, 12.05, 11.82], [-7.51, 8.17, 11.85], [-7.51, 10.1, 13.55], [-7.51, 6.23, 13.58], [-7.51, 11.93, 13.79], [0.0, 1.76, 13.96], [-7.51, 8.34, 14.16], [-7.51, 11.77, 15.61], [-7.51, 8.48, 15.95], [-7.51, 11.92, 17.4], [-7.51, 6.39, 17.61], [-7.51, 8.32, 17.78], [0.0, 1.92, 17.99], [-7.51, 10.15, 18.02], [-7.51, 12.09, 19.71], [-7.51, 8.2, 19.75], [0.0, 1.8, 19.97], [-0.0, 3.74, 20.1], [-7.51, 10.31, 20.3], [0.0, 1.67, 21.81], [-7.51, 10.44, 22.08], [-0.0, 1.79, 23.6], [-7.51, 8.37, 23.99], [-7.52, 10.34, 23.89], [-0.01, 3.87, 24.1], [-0.02, 0.04, 24.22], [-1.88, 2.04, 7.31], [-3.75, 4.27, 7.44], [-1.88, 3.84, 7.69], [-1.88, 5.83, 7.57], [-0.0, 6.36, 7.96], [-1.88, 3.74, 9.48], [-0.0, 6.49, 9.75], [-1.88, 3.88, 11.26], [-3.76, 4.41, 11.46], [0.0, 6.34, 11.6], [-1.88, 6.0, 11.82], [-1.88, 2.11, 11.85], [-1.88, 4.05, 13.55], [0.0, 6.23, 13.58], [-1.88, 5.88, 13.79], [-1.88, 7.81, 13.96], [-1.88, 2.28, 14.16], [-1.88, 5.72, 15.61], [-1.88, 2.42, 15.95], [-1.88, 5.86, 17.4], [0.0, 6.39, 17.61], [-1.88, 2.27, 17.78], [-1.88, 7.97, 17.99], [-1.88, 4.1, 18.02], [-1.88, 6.04, 19.7], [-1.88, 2.15, 19.74], [-1.88, 7.86, 19.97], [-3.75, 3.74, 20.1], [-1.88, 4.26, 20.3], [-1.88, 7.72, 21.81], [-1.88, 4.4, 22.08], [-1.88, 7.85, 23.6], [-1.88, 2.31, 23.98], [-1.88, 4.29, 23.87], [-3.75, 3.88, 24.1], [-1.88, 6.1, 24.23], [-0.46, 6.47, 48.79], [1.27, 5.97, 47.23], [-0.46, 6.47, 45.67], [-1.76, 5.22, 42.63], [-0.03, 4.72, 41.06], [-1.76, 5.22, 39.5], [-0.04, 4.72, 36.36], [-0.43, 6.48, 34.8], [-0.04, 4.72, 33.23], [-0.4, 6.5, 30.13], [1.32, 6.0, 28.55], [-0.41, 6.5, 26.99], [-7.73, 10.26, 48.79], [-6.0, 9.76, 47.23], [-7.73, 10.26, 45.67], [0.35, 2.95, 42.63], [-7.31, 8.5, 41.06], [0.35, 2.95, 39.5], [-7.32, 8.5, 36.36], [-7.7, 10.27, 34.8], [-7.32, 8.5, 33.23], [-7.68, 10.28, 30.11], [-5.95, 9.78, 28.55], [-7.68, 10.28, 26.98], [-5.62, 7.99, 48.79], [-3.89, 7.49, 47.23], [-5.62, 7.99, 45.67], [-6.93, 6.73, 42.63], [-5.2, 6.23, 41.06], [-6.93, 6.74, 39.5], [-5.21, 6.23, 36.36], [-5.59, 8.0, 34.8], [-5.2, 6.23, 33.23], [-5.58, 8.01, 30.12], [-3.85, 7.5, 28.56], [-5.57, 8.01, 26.98], [-3.51, 5.72, 48.79], [-1.78, 5.22, 47.23], [-3.51, 5.72, 45.67], [-4.81, 4.46, 42.63], [-3.09, 3.96, 41.06], [-4.81, 4.46, 39.5], [-3.09, 3.96, 36.36], [-3.48, 5.73, 34.8], [-3.09, 3.96, 33.23], [-3.46, 5.74, 30.13], [-1.73, 5.25, 28.56], [-3.47, 5.74, 27.0], [-1.39, 3.45, 48.79], [0.33, 2.95, 47.23], [-1.39, 3.45, 45.67], [-2.7, 2.19, 42.63], [-0.97, 1.69, 41.06], [-2.7, 2.19, 39.5], [-0.98, 1.69, 36.36], [-1.36, 3.46, 34.8], [-0.98, 1.69, 33.23], [-1.34, 3.48, 30.13], [0.38, 2.98, 28.55], [-1.36, 3.48, 27.0], [-8.67, 7.23, 48.79], [-6.94, 6.73, 47.23], [-8.67, 7.23, 45.67], [1.29, 5.98, 42.63], [-8.25, 5.48, 41.06], [1.29, 5.98, 39.5], [-8.26, 5.47, 36.36], [-8.64, 7.24, 34.8], [-8.26, 5.47, 33.23], [-8.62, 7.26, 30.11], [-6.9, 6.75, 28.54], [-8.63, 7.27, 26.99], [-6.56, 4.96, 48.79], [-4.83, 4.46, 47.23], [-6.56, 4.96, 45.67], [-5.99, 9.76, 42.63], [-4.26, 9.26, 41.06], [-5.99, 9.76, 39.5], [-4.27, 9.26, 36.36], [-6.53, 4.97, 34.8], [-4.27, 9.26, 33.23], [-6.52, 4.98, 30.12], [-4.78, 4.48, 28.56], [-6.5, 4.97, 26.99], [-2.57, 8.74, 48.79], [-2.72, 2.19, 47.23], [-2.57, 8.74, 45.67], [-3.88, 7.49, 42.63], [-2.15, 6.99, 41.06], [-3.87, 7.49, 39.5], [-2.15, 6.99, 36.36], [-2.54, 8.76, 34.8], [-2.15, 6.99, 33.23], [-2.52, 8.76, 30.13], [-2.67, 2.21, 28.57], [-2.52, 8.75, 27.0]], "largest_force_eV_per_A": 0.063}, "run_times": ["structure search with the learned potential PET-MAD and D3 (204 atoms): 482 s on 16 vCPUs (AMD EPYC).", "r²SCAN+rVV10 potentials and edges of a bulk crystal in our DFT code, 2 runs (3 to 12 atoms): 6 to 9 s each on 16 vCPUs (AMD EPYC).", "HSE06 band edges of a bulk crystal in our DFT code, 2 runs (3 to 12 atoms): 10 to 17 s each on 16 vCPUs (AMD EPYC).", "r²SCAN+rVV10 relaxation of a slab in our DFT code, 3 runs (96 to 204 atoms): 48 to 401 s each on 16 vCPUs (Intel Xeon).", "r²SCAN+rVV10 single point of a slab in our DFT code, 3 runs (96 to 204 atoms): 36 to 339 s each on 16 vCPUs (AMD EPYC, Intel Xeon)."]}